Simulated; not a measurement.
{"formula": "V14CrIr", "space_group": "Cmmm", "property": "magnetocrystalline anisotropy and orbital moments", "method": {"name": "r²SCAN with spin–orbit coupling, in the projected form, by second variation, summed by tetrahedra, without the spins' canting", "program": "dft", "known_error": "On 20 ferromagnetic metals in our tests, given their measured structures and orders, it had the measured easy direction for 16 and the anisotropy constant within a factor of two for 10, but another order can reverse its sign. r²SCAN has no unique form for spins that can tilt. On 60 random magnets with small cells, in the DFT code but with smearing, older PAW data and coarser k-meshes, the spin–orbit part in its multicollinear form, which we trust less, differed from the projected form's by a median of 21%, and had the other sign for 6."}, "notes": ["The anisotropy is for 0 K, and includes the dipolar energy. We haven't tested the orbital moments against measurements.", "The remaining notes are on the crystal's structure and ground state.", "r²SCAN can give a metal moments that are too large, or that the real one lacks, and can choose the wrong order."], "structure": {"cell": {"a": 5.934, "b": 8.425, "c": 8.423}, "sites": [["V", "2a", 0, 0, 0], ["V", "2b", 0.5, 0, 0], ["V", "4e", 0.25, 0.25, 0], ["V", "4f", 0.25, 0.25, 0.5], ["V", "8n", 0, 0.2507, 0.2478], ["V", "8o", 0.2551, 0, 0.2511], ["Cr", "2c", 0.5, 0, 0.5], ["Ir", "2d", 0, 0, 0.5]], "relaxed_in": "r²SCAN", "starting_structure": "a guess, made by putting other elements into another crystal's structure, and relaxing or resizing it with learned potentials"}, "values": {"anisotropy_constant_MJ_per_m3": 0.031, "anisotropy_energy_meV_per_magnetic_atom": 0.013, "easy_axis": "c", "hard_axis": "a", "direction_is_clear_of_the_k_point_error": false, "orbital_moments_μB": {"spins along c": {"V1": -0.009, "V2": -0.005, "V3": -0.003, "V4": -0.02, "V6": -0.005, "Cr": 0.005, "Ir": 0.019}, "spins along b": {"V1": -0.013, "V2": -0.008, "V3": -0.007, "V4": -0.013, "V6": -0.008, "Cr": 0.002, "Ir": 0.018}}}, "ground_state": {"method": "r²SCAN", "program": "dft", "energy_above_hull_meV_per_atom": null, "magnetic_order": "ferrimagnetic"}, "notes_on_the_results": {"notes": ["In the calculated order, spins are opposed in all of the Cr–V4 pairs at 2.58 Å and in none of the V4–V4 pairs at 2.97 Å. An element's sites are numbered as they come in the structure. The real crystal's pattern can be another.", "Spin–orbit coupling is added to the collinear state by second variation. In r²SCAN the spin moments within atomic spheres are V1 0.49, V2 0.19, V3 −0.24, V4 0.57, V5 −0.16, V6 0.23, Cr −1.13, Ir −0.10 μB. The magnetic atoms are taken to be those of V4 and Cr.", "The easiest direction comes out as c. Spins along b cost 0.0134 meV per magnetic atom more, and along a, the hardest, 0.0208. The barrier between the first two is K = 0.0306 MJ/m³, to within about 0.0283 from the k-points and how they are summed. K is too near its error, so which direction is easier isn't settled.", "In meV per magnetic atom, the energy along b less that along c is made of +0.0027 from spin–orbit coupling in second variation with smearing, +0.0037 from removing the smearing and +0.0070 from the dipolar fields between the atoms (without a sample's shape). Half the change in each element's spin–orbit energy is V +0.0001, Cr +0.0037, Ir −0.0007. That splits what two elements cause together equally between them, and would add up to the first part if second order were exact. The shares leave out what removing the smearing adds, so they are at best a rough guide to which element causes the anisotropy.", "Orbital moments are means over a site's atoms, projected on orthogonalised (Löwdin) atomic orbitals, in second variation, and positive where parallel to the atom's spin.", "The dipolar part is summed over the spin density of the run without spin–orbit coupling. It leaves out each atom's field on itself, taking an atom to be all the points that lie nearest to it. With touching spheres as the atoms, it would be +0.0071 meV per magnetic atom, in place of +0.0070.", "In its projected form, r²SCAN sees the spin density only along the direction that is being tested, so a tilt of the spins away from that direction has no exchange field. Symmetry lets the spins cant when they lie along some of these directions. The projected form leaves out the energy of that canting, which can exceed the whole anisotropy, and reverse its sign.", "The finest k-mesh has 1,960 points. The directions' energies are summed on it by tetrahedra, which have no smearing but converge more slowly with the k-mesh. The density, the spin and orbital moments and the elements' shares have a Gaussian smearing of 0.1 eV. The PAW data and the cutoff, of 627 eV, are the defaults of the DFT code.", "The remaining notes are on the crystal's structure and ground state.", "The energy above the hull isn't given."]}, "run_times": {"this_property": ["r²SCAN single point (16 atoms, 245 k-points, spin-polarised): 50 s on 8 vCPUs (Intel Xeon).", "NumPy and SciPy, dipolar sum over the spin density: 7 s on 8 vCPUs (Intel Xeon).", "r²SCAN single point with force-theorem magnetic anisotropy, continued from the converged state (16 atoms, 245 k-points, 1,960-point k-mesh for the non-self-consistent bands, spin-polarised): 12 min on 8 vCPUs (Intel Xeon).", "Together these used 1.8 vCPU-hours."]}}